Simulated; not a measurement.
{"series": "Paramagnetic pairs with an interstitial F in silicon, at the charge -1", "what_changes": "its partner (a small v is a vacancy)", "about": "These values are gathered from the members' own records, and the series may have further members that aren't given here. A pair of members is compared in the methods that have both. The methods disagree on it if two put it in opposite orders, each by more than any stated margin, and it's otherwise too close to tell if one is within that margin. Signs are counted likewise. A percentage is null where the mean size is within the margin. Agreement between methods doesn't show that they're right.", "quantities": [{"quantity": "the principal hyperfine coupling of ²⁹Si, for the shell and along the axis where it's largest in HSE06, in MHz", "methods_and_checks": ["These are calculated by DFT in VASP, in HSE06, a dielectric-dependent PBE0, r²SCAN and PBEsol, all at HSE06's static structure, with no spin–orbit coupling. Even in the hybrids, a small isotropic part can be off by tens of per cent or more for that reason, as each record's tests on radicals show. Each cell has one k-point. For the same spin density a coupling goes as 1/S. Against measured couplings, HSE06's median error in size was 7% for nuclei other than transition-metal guests' own, which passed our check, and 39% for those, which missed it: d³ and d⁵ ions were too small, and the d⁷ and d⁸ ions of Co, Ni and Cu too large."], "members": [{"member": "Au_Si, S = 1/2", "note": "its one k-point may be rough. In PBEsol this coupling differs between the one k-point and a mesh by 24% of the larger.", "HSE06": -267.0, "DD-PBE0": -221.0, "r²SCAN": -251.0, "PBEsol": -153.0}, {"member": "v_Si, S = 1", "HSE06": -276.0, "DD-PBE0": -248.0, "r²SCAN": -276.0, "PBEsol": -206.0}], "agreement": {"margin": 1.0, "all methods": {"on_each_member's_sign": {"agree": 2, "disagree": 0}, "on_each_pair's_order": {"agree": 1, "disagree": 0}}, "DD-PBE0 against HSE06": {"on_each_member's_sign": {"agree": 2, "disagree": 0}, "on_each_pair's_order": {"agree": 1, "disagree": 0}, "mean_difference": 37.0, "mean_absolute_difference_as_percent_of_the_mean_size": 13.6, "mean_absolute_difference_in_changes_between_members_as_percent_of_their_mean_size": 200.0}, "r²SCAN against HSE06": {"on_each_member's_sign": {"agree": 2, "disagree": 0}, "on_each_pair's_order": {"agree": 1, "disagree": 0}, "mean_difference": 8.0, "mean_absolute_difference_as_percent_of_the_mean_size": 2.9, "mean_absolute_difference_in_changes_between_members_as_percent_of_their_mean_size": 177.8}, "PBEsol against HSE06": {"on_each_member's_sign": {"agree": 2, "disagree": 0}, "on_each_pair's_order": {"agree": 1, "disagree": 0}, "mean_difference": 92.0, "mean_absolute_difference_as_percent_of_the_mean_size": 33.9, "mean_absolute_difference_in_changes_between_members_as_percent_of_their_mean_size": 488.9}}}]}